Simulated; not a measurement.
{"formula": "Ca3ScRhO6", "space_group": "R-3c", "property": "orbital make-up of the electronic states", "method": {"name": "r²SCAN, with Löwdin's projections of the states", "program": "our DFT code", "known_error": "In our tests on 61 crystals, our DFT code and VASP agreed within 0.05 eV on a centre and 1 point on a share nine times in ten, but another choice of orbitals often changes a share by 10 to 60% of itself, and typically moves a centre by 0.1 eV, or by 0.3 for an early metal's d and 0.7 for a metal's p."}, "notes": ["Our DFT code projects the states on free atoms' orbitals, made orthogonal by Löwdin's method, and our own script averages over energy, so counts and shares are approximate.", "A shell's centre is the mean energy of the middle 80% of its filled states, over all its element's atoms, and its marks are the means around their 10% and 90% points. Its count includes its share of the bonds, so a formally empty shell has one too.", "What a shell has below the lowest energy that is counted, as in the 2s bands of N, O and F, is left out, so its count can be short.", "Energies are from the valence-band top, and states are counted down to −12 eV. A shell may have gaps between its marks, so its centre is a mean and needn't be a level. Weight in a distant band can pull a mark far out, and the centre too.", "The shares of the highest filled and the lowest empty state are means over any states that are degenerate with them. Those within 0.3 eV can differ, since a flatter band nearby can outweigh that state.", "The rest of the states lies in shells that aren't named, such as most elements' outer s, or in no orbital, as between the atoms. Most metals' empty p shells aren't projected on, so their neighbours' counts and shares take in part of that weight.", "The empty d shell of Ca is projected on for the shares, and not for the counts.", "The d shells of Ca and Sc are wide enough to take in part of the neighbours' states, so their weight in the filled states can be too high.", "The remaining notes are on the crystal's structure and ground state.", "In our tests on compounds of Rh, Ir, Pd, Pt or Au with oxygen or a halogen, the gap in r²SCAN was typically 30 to 50% narrower than HSE06's, which may itself be too wide."], "structure": {"cell": {"a": 9.237, "c": 10.813}, "sites": [["Ca", "18e", 0.3682, 0, 0.25], ["Sc", "6a", 0, 0, 0.25], ["Rh", "6b", 0, 0, 0], ["O", "36f", 0.0227, 0.1821, 0.382]], "relaxed_in": "r²SCAN", "starting_structure": "a guess, made by putting other elements into another crystal's structure, and relaxing or resizing it with learned potentials"}, "values": {"filled_shells": {"Sc 3d": {"electrons_per_atom": 1.3, "centre_eV": -3.63, "lower_mark_eV": -5.4, "upper_mark_eV": -1.4}, "Rh 4d": {"electrons_per_atom": 7.3, "centre_eV": -2.72, "lower_mark_eV": -5.4, "upper_mark_eV": -0.2}, "O 2p": {"electrons_per_atom": 5.2, "centre_eV": -3.36, "lower_mark_eV": -5.2, "upper_mark_eV": -1.5}}, "shares_within_0.3_eV_of_the_valence_band_top_percent": {"Rh 4d": 57, "O 2p": 38, "Ca 3d": 2, "Sc 3d": 2, "the rest": 2}, "shares_within_0.3_eV_of_the_conduction_band_bottom_percent": {"Rh 4d": 52, "O 2p": 31, "Ca 3d": 7, "Sc 3d": 2, "the rest": 8}, "shares_of_the_highest_filled_state_percent": {"Rh 4d": 50, "O 2p": 48, "Ca 3d": 1, "the rest": 1}, "shares_of_the_lowest_empty_state_percent": {"Rh 4d": 51, "O 2p": 26, "Ca 3d": 10, "Sc 3d": 5, "the rest": 8}}, "ground_state": {"method": "r²SCAN", "program": "our DFT code", "energy_above_hull_meV_per_atom": 0, "magnetic_order": "none"}, "run_times": {"this_property": ["Our DFT code, r²SCAN single point with density of states, 2 runs (22 atoms, 4×4×4 k-mesh, 9×9×9 k-mesh for the density of states): 15 to 20 s each on 16 vCPUs (AMD EPYC).", "Of these, the runs added for the analysis of the shells (methods run: r²SCAN) used 4.0 vCPU-minutes.", "Of these, the runs added for the analysis of the band edges (methods run: r²SCAN) used 5.3 vCPU-minutes.", "A calculation may also rest on runs that weren't added for it."]}}